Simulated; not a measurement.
{"material": "amorphous Si₉₁Ti₉ oxynitride with 12% N", "family": "silicate, aluminate and oxynitride glasses", "design": {"Al": 0, "Mg": 0, "Sr": 0, "La": 0, "Y": 0, "Sc": 0, "Ta": 0, "Ti": 9, "nitrogen": 12}, "nominal_atomic_percent": {"Si": 31.52, "Ti": 3.12, "O": 57.52, "N": 7.84}, "method": "One small cell of this glass, which a learned potential quenched from the melt. r²SCAN in the DFT code relaxed the atoms without spin, in a cell whose volume the potential had set, and HSE06 was run on the result. A gap lies between a cell's highest filled and lowest empty levels at Γ, so tail and defect states count. The formation energy is from the elements' crystals and O₂ and N₂ molecules, with no correction. The quench is many orders of magnitude faster than any real melt's, and the glass has no hydrogen or pores, so a deposited film may be denser or lighter. This composition may crystallise, unmix or lose nitrogen when it is really melted.", "check_against_measurements": "None of these values has been checked against measurements.", "atoms_in_the_cell": {"N": 6, "O": 45, "Si": 24, "Ti": 3}, "shows_crystalline_order": false, "formation_energy_ev_per_atom": -2.65, "r2scan_gap_ev": 1.249, "hse06_gap_ev": 2.357, "relaxation": {"converged": true, "steps": 7, "energy_change_ev": -0.177, "largest_force_left_ev_per_angstrom": 0.038}, "structure_from_the_learned_potential": {"cubic_cell_side_angstrom": 10.39, "positions_angstrom": {"N": [[7.159, 1.232, 8.779], [2.421, 1.22, 0.825], [9.363, 5.663, 6.374], [6.727, 5.953, 7.788], [7.766, 1.635, 3.254], [5.072, 0.053, 10.304]], "O": [[1.57, 4.847, 7.173], [6.123, 9.229, 7.465], [5.865, 3.675, 3.174], [8.525, 10.277, 7.089], [9.443, 6.769, 3.985], [0.912, 4.967, 4.338], [10.157, 9.637, 9.149], [1.146, 9.317, 1.165], [5.167, 1.275, 3.639], [5.484, 9.311, 4.877], [2.803, 2.631, 7.5], [2.439, 4.288, 9.619], [8.688, 9.523, 3.707], [0.607, 5.583, 0.732], [5.312, 6.09, 2.697], [3.811, 0.756, 5.842], [2.139, 4.091, 2.025], [4.684, 2.372, 9.438], [4.182, 4.894, 7.599], [2.159, 2.644, 4.211], [1.328, 0.913, 6.01], [7.145, 3.753, 8.915], [6.34, 1.013, 6.115], [3.535, 4.814, 4.118], [6.57, 9.825, 2.096], [5.293, 7.907, 0.857], [8.602, 7.813, 8.062], [5.765, 5.121, 5.33], [10.098, 1.745, 4.235], [8.339, 5.667, 10.17], [5.746, 5.503, 0.043], [6.349, 2.103, 1.104], [1.684, 0.195, 3.389], [0.061, 6.187, 8.757], [9.593, 7.789, 0.458], [8.291, 2.589, 6.055], [3.322, 6.104, 0.883], [2.705, 0.19, 8.222], [9.047, 10.296, 1.215], [10.27, 8.68, 6.334], [9.825, 3.599, 8.196], [7.44, 7.665, 5.773], [8.846, 4.095, 4.064], [4.826, 7.213, 6.405], [3.739, 9.56, 2.111]], "Si": [[6.957, 0.241, 7.429], [1.239, 1.339, 4.433], [5.888, 8.364, 6.108], [5.949, 1.498, 10.008], [8.697, 2.497, 4.445], [5.187, 0.534, 5.071], [6.225, 2.179, 2.74], [2.136, 5.001, 0.679], [8.073, 6.664, 7.038], [9.504, 9.137, 7.736], [2.143, 4.144, 3.646], [5.12, 4.934, 3.833], [9.827, 6.31, 10.26], [0.028, 5.022, 7.626], [2.79, 4.162, 8.022], [9.744, 5.307, 4.669], [4.91, 6.381, 1.133], [2.275, 10.313, 1.867], [6.955, 5.279, 9.401], [10.108, 9.324, 0.402], [5.319, 5.698, 6.797], [5.166, 9.462, 1.281], [8.033, 0.053, 2.509], [2.658, 1.12, 6.915]], "Ti": [[3.438, 0.997, 9.771], [8.22, 2.721, 7.906], [9.198, 8.303, 4.873]]}}, "structure_relaxed_by_dft": {"cubic_cell_side_angstrom": 10.39, "positions_angstrom": {"N": [[7.186, 1.242, 8.801], [2.505, 1.228, 0.828], [9.381, 5.662, 6.374], [6.728, 5.962, 7.795], [7.76, 1.615, 3.283], [5.056, 0.077, 10.304]], "O": [[1.575, 4.81, 7.162], [6.125, 9.228, 7.497], [5.867, 3.663, 3.184], [8.5, 10.25, 7.061], [9.442, 6.763, 3.972], [0.899, 4.948, 4.305], [10.124, 9.661, 9.137], [1.145, 9.35, 1.124], [5.152, 1.28, 3.651], [5.494, 9.321, 4.907], [2.806, 2.596, 7.542], [2.436, 4.304, 9.611], [8.673, 9.512, 3.712], [0.623, 5.613, 0.735], [5.317, 6.081, 2.7], [3.783, 0.751, 5.836], [2.145, 4.091, 2.003], [4.735, 2.427, 9.451], [4.178, 4.884, 7.579], [2.174, 2.64, 4.186], [1.308, 0.938, 5.999], [7.147, 3.752, 8.904], [6.297, 1.023, 6.166], [3.53, 4.811, 4.114], [6.546, 9.846, 2.114], [5.336, 7.905, 0.848], [8.604, 7.8, 8.089], [5.765, 5.115, 5.326], [10.112, 1.769, 4.222], [8.364, 5.66, 10.145], [5.758, 5.485, 0.056], [6.367, 2.091, 1.129], [1.675, 0.186, 3.375], [0.09, 6.189, 8.749], [9.597, 7.791, 0.433], [8.311, 2.597, 6.058], [3.338, 6.111, 0.885], [2.647, 0.161, 8.226], [9.031, 10.277, 1.218], [10.228, 8.657, 6.322], [9.817, 3.621, 8.219], [7.445, 7.645, 5.788], [8.827, 4.105, 4.07], [4.828, 7.21, 6.4], [3.722, 9.517, 2.094]], "Si": [[6.951, 0.249, 7.458], [1.253, 1.339, 4.419], [5.885, 8.381, 6.144], [5.946, 1.51, 10.023], [8.705, 2.499, 4.446], [5.171, 0.543, 5.087], [6.221, 2.162, 2.748], [2.146, 5.018, 0.673], [8.093, 6.657, 7.056], [9.488, 9.134, 7.735], [2.148, 4.138, 3.62], [5.114, 4.926, 3.827], [9.851, 6.317, 10.242], [0.049, 5.02, 7.635], [2.795, 4.133, 8.022], [9.749, 5.302, 4.662], [4.923, 6.391, 1.138], [2.288, 10.328, 1.848], [6.967, 5.278, 9.409], [10.104, 9.327, 0.392], [5.316, 5.696, 6.791], [5.144, 9.467, 1.26], [8.017, 0.046, 2.501], [2.631, 1.078, 6.929]], "Ti": [[3.431, 1.071, 9.732], [8.225, 2.731, 7.905], [9.157, 8.288, 4.867]]}}, "run_times": ["a learned potential's quench at 7 K/ps in LAMMPS, 4 melts to a run, 4 runs (396 to 401 atoms): 3,265 to 3,446 s each on 4 vCPUs (AMD EPYC).", "a learned potential's quench of 6 small cells in LAMMPS (78 atoms): 177 s on 4 vCPUs (AMD EPYC).", "r²SCAN relaxation, 6 runs (78 atoms): 19 to 42 s each on 16 vCPUs (AMD EPYC, Intel Xeon).", "r²SCAN single point, 6 runs (78 atoms): 5 to 9 s each on 16 vCPUs (AMD EPYC, Intel Xeon).", "HSE06 single point, 6 runs (78 atoms): 13 to 32 s each on 16 vCPUs (AMD EPYC, Intel Xeon)."]}